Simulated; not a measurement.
{"formula": "Sc4AsS3", "space_group": "Cmmm", "property": "Bader charges", "method": {"name": "r²SCAN, with Bader's analysis of the density", "program": "our DFT code", "known_error": "In our tests on over 100 crystals, our DFT code's and VASP's mean charges of an element differed by 0.01 e in the median, and by about 0.3 e at most, in perchlorates, where our DFT code's match a calculation with all the electrons."}, "notes": ["A Bader charge is not an oxidation state: in a salt it's usually smaller, and in an alloy it also counts how the atoms share the space.", "Our own script averages the atoms' charges, and gives any maximum of the density on a bond between two like atoms of a non-metal or metalloid to those atoms.", "Electrons between the atoms, as in an electride, count as an atom's unless the density has a maximum there."], "values": {"mean_charges_e": {"Sc": 1.65, "As": -1.8, "S": -1.59}, "mean_basin_volumes_Å3": {"Sc": 10.8, "As": 28.3, "S": 25.2}}, "structure": {"cell": {"a": 7.466, "b": 10.554, "c": 3.735}, "sites": [["Sc", "4g", 0.2465, 0, 0], ["Sc", "4j", 0, 0.2483, 0.5], ["As", "2c", 0.5, 0, 0.5], ["S", "2d", 0, 0, 0.5], ["S", "4e", 0.25, 0.25, 0]], "relaxed_in": "r²SCAN", "starting_structure": "a guess, made by putting other elements into a known structure and scaling its cell"}, "ground_state": {"method": "r²SCAN", "program": "our DFT code", "energy_above_hull_meV_per_atom": 12, "magnetic_order": "none"}, "run_times": {"this_property": ["Our DFT code, r²SCAN single point with Bader charges (8 atoms, 600 k-points): 23 s on 4 vCPUs (AMD EPYC)."]}}